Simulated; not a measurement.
{"material": "I4₁md TaP(101) on Fm-3m MnO(100)", "family": "metals on semiconductors and insulators", "design": {"substrate": "MnO", "film": "TaP", "fit": 1}, "method": "One abrupt interface between two stoichiometric slabs in vacuum, at 0 K, with the film strained to the substrate. Indices are on the axes of each space group's standard setting. Each crystal was relaxed beforehand in r²SCAN+rVV10 in VASP. The learned potential PET-MAD ranked its faces and endings, and with D3 chose the arrangement, and but for magnetic metals and some other magnets set the film's thinning and inner displacements and each slab's far face, which DFT holds as they are. r²SCAN+rVV10 in our DFT code (PAW, 480 eV, dipole correction) relaxed up to 6 Å on each side of the interface, and the same atoms of each slab alone, for up to three pairs of endings. The values are those of the pair with the highest work of separation less the cost of its two cuts, which is the potential's less what the bare slabs gain in DFT. Band edges are those of the unstrained bulk crystals in HSE06, plus any spin–orbit shift from r²SCAN in VASP, lined up by the atoms' potentials in each slab's middle, and followed to the interface along any field there.", "check_against_measurements": {"summary": "The barriers were compared with published measurements on 249 pairs, whatever face was measured and with a pair's two barriers related by its measured gap, and were 0.45 eV off for electrons and 0.53 for holes (root mean square), with the largest misses on wide gaps. Their differences between two substrates under one metal beat predicting none, though for electrons only narrowly without the gaps of over 5 eV, but those between two metals on one substrate didn't: they were 0.44 eV off against 0.38, though 70% of those measured at 0.2 eV or more had the right sign. The works were compared with those of 62 pairs, mostly from liquid drops on ceramics or glass and then raised by 28% (the median by which the solid metals' calculated surface energies exceed their liquids' measured surface tensions), and were 0.76 J/m² too high on average, most of all on nitrides, SiC and diamond, and their differences were worse than predicting none (1.04 against 0.54 J/m²). The dipole is unchecked. Where two metals' barriers were calculated to differ by 0.65 eV or more, the measured difference was typically a third of that, so a ranking of metals is the calculation's, and may not hold in real contacts. The 25 electron barriers that were calculated at 0.6 eV or less, with 1.5 eV or more for holes, were 0.5 eV too low on average. About a fifth of the library was added after this comparison: most of its magnets, ordered alloys and semimetals, every crystal of over 24 atoms, and those with Pr, Nd or a noble gas. Eleven electron barriers with those metals, seven of them Cr's, were then 0.77 eV off, or 0.43 without Cr on BN, which was 2.2 eV too low. Three more were stopped unfinished.", "properties": {"electron barrier": {"bar": "missed, with an error in a change of substrate of 0.63 eV, against a bar of 0.40 and 1.31 for predicting no change", "least_change_taken_as_resolved": "0.65 eV"}, "hole barrier": {"bar": "missed, with an error in a change of substrate of 0.80 eV, against a bar of 0.40 and 1.71 for predicting no change", "least_change_taken_as_resolved": "0.8 eV"}}, "failed": {"a barrier's change between two metals on one substrate": "an error of 0.44 eV, against a bar of 0.40 and 0.38 for predicting no change", "work of separation": "an error in a change of 1.04 J/m², against a bar of 0.45 and 0.54 for predicting no change"}}, "known_limit": "Against measurements of liquid metals on crystals with a gap, this method's works of separation did worse than predicting no change. They are those of ideal, clean faces, and can be many times the measured ones, above all on diamond, SiC and nitrides. Our DFT code often warns that a k-mesh, which is shifted off Γ, lacks the crystal's symmetry. For 107 bulk crystals with that warning, the HSE06 gaps were within 0.1 eV of VASP's. Its effect on the slabs is untested.", "warnings": ["HSE06 can miss a magnet's gap by over 1 eV. It makes those of iron(III)'s and chromium(III)'s oxides too wide, and those of manganese(II)'s compounds too narrow.", "Nothing tests how far the two crystals would react in time, or whether this interface could be grown. Other faces, endings or oxygen contents can give very different values."], "caution": "Some of these results are doubtful; see the notes after them.", "substrate": {"formula": "MnO", "space_group": "Fm-3m", "lattice_lengths_A": [4.399, 4.399, 4.399], "face": "(100)", "cells_in_the_ending": 1, "outer_planes_before_relaxing": "Mn₂O₂, Mn₂O₂ at 2.2 Å", "on_the_relaxed_bare_face": "each element's outermost atom lies at a depth of 0.0 Å for O and 0.0 Å for Mn", "space_group_note": "The group is that without the spins. The cell was relaxed in a magnetic order of lower symmetry.", "hse06_gap_eV": 3.01, "r2scan_rvv10_gap_without_spin_orbit_coupling_eV": 1.68, "spin_orbit_coupling_included": false, "bare_ionisation_energy_eV": 5.03, "bare_electron_affinity_eV": 2.02}, "film": {"formula": "TaP", "space_group": "I4_1md", "lattice_lengths_A": [3.318, 3.318, 11.35], "face": "(101)", "cells_in_the_ending": 1, "outer_planes_before_relaxing": "P, Ta at 0.5 Å, Ta at 1.3 Å, P at 2.4 Å", "on_the_relaxed_bare_face": "each element's outermost atom lies at a depth of 0.0 Å for P and 0.6 Å for Ta", "note": "The lattice lengths are the unstrained crystal's, and the bare levels the strained film's.", "bare_work_function_eV": 4.81}, "fit": "4 cells of TaP(101) on 4 of MnO(100), with [11-1] along [011], in 77.4 Å² and 208 atoms; the film is strained by +3.0% and −4.2% in the plane and +0.9% along its normal", "values": {"electron_barrier_eV": 1.27, "hole_barrier_eV": 1.74, "work_of_separation_J_per_m2": 1.72, "shortest_distance_across_A": 2.03, "interface_dipole_eV": 1.52}, "standard_errors": {}, "definitions": {"electron_barrier_eV": "The substrate's conduction edge less the Fermi level.", "hole_barrier_eV": "The Fermi level less the substrate's valence edge.", "work_of_separation_J_per_m2": "The energy to part the interface into two relaxed slabs, with the film still strained.", "shortest_distance_across_A": "The shortest distance between an atom of the substrate and one of the film.", "interface_dipole_eV": "How far joining raises the film's levels against the substrate's, from where a common vacuum level puts them."}, "search": ["the learned potential PET-MAD, with D3's dispersion, relaxed 32 placings of 2 pairs of endings, and has a work of separation of 0.85 J/m² for this one", "MnO ends, before relaxing and in one cell of its face, in Mn₂O₂, Mn₂O₂ at 2.2 Å", "TaP ends, before relaxing and in one cell of its face, in P, Ta at 0.5 Å, Ta at 1.3 Å, P at 2.4 Å", "the potential has no spin, and was given Mg in place of Mn", "in the search, magnetic MnO kept its bulk's structure throughout"], "other_endings": ["in the same DFT with TaP ending in P, P at 0.8 Å, Ta at 1.3 Å, Ta at 2.1 Å, which ranks 0.41 J/m² behind: electron barrier 1.27 eV, hole barrier 1.73 eV, dipole +2.44 eV and work of separation 1.49 J/m², with a bare work function of 5.74 eV for TaP and P–Mn nearest across (its joined cell's furthest atom, of Mn, moved 0.96 Å)"], "bonding": "shortest distance across 2.03 Å (Ta–O, the film's atom first); contacts within 1.17 times their covalent radii and 0.7 Å of both atoms' shortest: Ta–O 3.9 per nm² at 2.03–2.08 Å, P–Mn 7.8 per nm² at 2.37–2.82 Å, Ta–Mn 5.2 per nm² at 2.92–3.18 Å", "magnetism": ["bulk MnO is antiferromagnetic, with 4.4 µB on Mn, which came lowest from 3 collinear starts in VASP's r²SCAN before it was relaxed, by 50 meV for each magnetic atom; longer and non-collinear orders weren't tried, and the real crystal's may differ", "in our DFT code's spheres, which differ from VASP's, its magnetic atoms nearest the interface have 3.2 to 3.9 µB on Mn, against 4.1 µB on Mn at the bare face; inside the slab they have 4.1 to 4.2 µB on Mn", "MnO's cells are counted as magnetic ones, and its slab's moments needn't cancel", "with spins started as in the bulk, the joined cell has 5.6 µB, and its parts 0.0"], "moments_of_the_structures_atoms_bohr_magnetons": [4.16, 0.04, -4.16, -0.04, 4.16, -0.01, -4.16, 0.01, 4.16, 0.0, -4.16, -0.0, 4.16, -0.0, -4.16, 0.0, 4.16, -0.0, -4.16, 0.0, 4.14, -0.0, -4.14, 0.0, 4.14, -0.0, -4.05, -0.01, 4.06, -0.03, -4.05, 0.01, 3.72, 0.02, -3.62, 0.03, 4.16, 0.04, -4.16, -0.04, 4.16, -0.01, -4.16, 0.01, 4.16, 0.0, -4.16, -0.0, 4.16, -0.0, -4.16, 0.0, 4.16, 0.0, -4.16, -0.0, 4.16, -0.0, -4.16, -0.0, 4.1, -0.0, -4.11, 0.0, 4.02, 0.03, -4.03, -0.01, 3.67, -0.0, -3.85, 0.0, 4.16, 0.04, -4.16, -0.04, 4.16, -0.01, -4.16, 0.01, 4.16, 0.0, -4.16, -0.0, 4.16, -0.0, -4.16, 0.0, 4.16, -0.0, -4.16, 0.0, 4.14, -0.0, -4.14, -0.0, 4.13, 0.01, -4.12, -0.01, 4.03, 0.01, -4.07, -0.01, 3.67, -0.01, -3.92, 0.03, 4.16, 0.04, -4.16, -0.04, 4.16, -0.01, -4.16, 0.01, 4.16, 0.0, -4.16, -0.0, 4.16, 0.0, -4.16, -0.0, 4.16, 0.0, -4.16, -0.0, 4.16, -0.0, -4.16, 0.0, 4.02, -0.0, -4.09, 0.01, 3.99, -0.02, -3.97, 0.06, 3.71, -0.03, -3.24, 0.04, 0.03, 0.3, 0.1, 0.0, -0.01, 0.05, -0.0, 0.0, 0.0, -0.01, 0.01, 0.0, 0.01, 0.1, 0.04, 0.05, 0.03, 0.31, 0.11, 0.0, -0.01, 0.04, -0.0, 0.0, 0.0, 0.01, 0.01, 0.0, -0.0, 0.01, -0.03, -0.02, 0.03, 0.3, 0.11, 0.0, -0.01, 0.05, 0.0, 0.0, 0.0, -0.0, 0.02, 0.0, 0.01, 0.02, 0.04, 0.07, 0.03, 0.31, 0.1, 0.0, -0.01, 0.04, -0.0, 0.0, 0.0, 0.01, -0.0, 0.0, -0.0, -0.02, -0.03, -0.02], "structure": {"cell_A": [[-6.282, 0.0, 0.0], [-3.141, -12.316, 0.0], [0.0, 0.0, 46.08]], "symbols": "Mn O Mn O Mn O Mn O Mn O Mn O Mn O Mn O Mn O Mn O Mn O Mn O Mn O Mn O Mn O Mn O Mn O Mn O Mn O Mn O Mn O Mn O Mn O Mn O Mn O Mn O Mn O Mn O Mn O Mn O Mn O Mn O Mn O Mn O Mn O Mn O Mn O Mn O Mn O Mn O Mn O Mn O Mn O Mn O Mn O Mn O Mn O Mn O Mn O Mn O Mn O Mn O Mn O Mn O Mn O Mn O Mn O Mn O Mn O Mn O Mn O Mn O Mn O Mn O Mn O Mn O Mn O Mn O Mn O Mn O Mn O Mn O P Ta Ta P P Ta Ta P P Ta Ta P P Ta Ta P P Ta Ta P P Ta Ta P P Ta Ta P P Ta Ta P P Ta Ta P P Ta Ta P P Ta Ta P P Ta Ta P P Ta Ta P P Ta Ta P P Ta Ta P P Ta Ta P", "substrate_atoms": 144, "positions_from_the_learned_potential_A": [[-6.28, -0.5, 7.08], [-4.71, -5.12, 7.08], [-6.28, -3.58, 7.08], [-4.71, -2.04, 7.08], [-4.71, -5.06, 9.28], [-6.28, -3.52, 9.28], [-4.71, -1.98, 9.28], [-6.28, -0.44, 9.28], [-6.28, -3.46, 11.48], [-4.71, -1.92, 11.48], [-6.28, -0.38, 11.48], [-4.71, -5.0, 11.48], [-4.71, -1.85, 13.68], [-6.28, -0.31, 13.68], [-4.71, -4.93, 13.68], [-6.28, -3.39, 13.68], [-6.28, -0.25, 15.87], [-4.71, -4.87, 15.87], [-6.28, -3.33, 15.87], [-4.71, -1.79, 15.87], [-4.71, -4.81, 18.07], [-6.28, -3.27, 18.07], [-4.71, -1.73, 18.07], [-6.28, -0.19, 18.07], [-6.28, -3.2, 20.27], [-4.71, -1.67, 20.27], [-6.28, -0.13, 20.27], [-4.71, -4.74, 20.27], [-4.71, -1.6, 22.47], [-6.28, -0.06, 22.47], [-4.71, -4.68, 22.47], [-6.28, -3.14, 22.47], [-6.28, -6.16, 24.67], [-4.71, -4.62, 24.67], [-6.28, -3.08, 24.67], [-4.71, -1.54, 24.67], [-3.14, -0.5, 7.08], [-1.57, -5.12, 7.08], [-3.14, -3.58, 7.08], [-1.57, -2.04, 7.08], [-1.57, -5.06, 9.28], [-3.14, -3.52, 9.28], [-1.57, -1.98, 9.28], [-3.14, -0.44, 9.28], [-3.14, -3.46, 11.48], [-1.57, -1.92, 11.48], [-3.14, -0.38, 11.48], [-1.57, -5.0, 11.48], [-1.57, -1.85, 13.68], [-3.14, -0.31, 13.68], [-1.57, -4.93, 13.68], [-3.14, -3.39, 13.68], [-3.14, -0.25, 15.87], [-1.57, -4.87, 15.87], [-3.14, -3.33, 15.87], [-1.57, -1.79, 15.87], [-1.57, -4.81, 18.07], [-3.14, -3.27, 18.07], [-1.57, -1.73, 18.07], [-3.14, -0.19, 18.07], [-3.14, -3.2, 20.27], [-1.57, -1.67, 20.27], [-3.14, -0.13, 20.27], [-1.57, -4.74, 20.27], [-1.57, -1.6, 22.47], [-3.14, -0.06, 22.47], [-1.57, -4.68, 22.47], [-3.14, -3.14, 22.47], [-3.14, -6.16, 24.67], [-1.57, -4.62, 24.67], [-3.14, -3.08, 24.67], [-1.57, -1.54, 24.67], [-6.28, -6.66, 7.08], [-4.71, -11.28, 7.08], [-6.28, -9.74, 7.08], [-4.71, -8.2, 7.08], [-4.71, -11.22, 9.28], [-6.28, -9.68, 9.28], [-4.71, -8.14, 9.28], [-6.28, -6.6, 9.28], [-6.28, -9.61, 11.48], [-4.71, -8.07, 11.48], [-6.28, -6.53, 11.48], [-4.71, -11.15, 11.48], [-4.71, -8.01, 13.68], [-6.28, -6.47, 13.68], [-4.71, -11.09, 13.68], [-6.28, -9.55, 13.68], [-6.28, -6.41, 15.87], [-4.71, -11.03, 15.87], [-6.28, -9.49, 15.87], [-4.71, -7.95, 15.87], [-4.71, -10.96, 18.07], [-6.28, -9.43, 18.07], [-4.71, -7.89, 18.07], [-6.28, -6.35, 18.07], [-6.28, -9.36, 20.27], [-4.71, -7.82, 20.27], [-6.28, -6.28, 20.27], [-4.71, -10.9, 20.27], [-4.71, -7.76, 22.47], [-6.28, -6.22, 22.47], [-4.71, -10.84, 22.47], [-6.28, -9.3, 22.47], [-3.14, -0.0, 24.67], [-4.71, -10.78, 24.67], [-6.28, -9.24, 24.67], [-4.71, -7.7, 24.67], [-3.14, -6.66, 7.08], [-7.85, -11.28, 7.08], [-3.14, -9.74, 7.08], [-7.85, -8.2, 7.08], [-7.85, -11.22, 9.28], [-3.14, -9.68, 9.28], [-7.85, -8.14, 9.28], [-3.14, -6.6, 9.28], [-3.14, -9.61, 11.48], [-7.85, -8.07, 11.48], [-3.14, -6.53, 11.48], [-7.85, -11.15, 11.48], [-7.85, -8.01, 13.68], [-3.14, -6.47, 13.68], [-7.85, -11.09, 13.68], [-3.14, -9.55, 13.68], [-3.14, -6.41, 15.87], [-7.85, -11.03, 15.87], [-3.14, -9.49, 15.87], [-7.85, -7.95, 15.87], [-7.85, -10.96, 18.07], [-3.14, -9.43, 18.07], [-7.85, -7.89, 18.07], [-3.14, -6.35, 18.07], [-3.14, -9.36, 20.27], [-7.85, -7.82, 20.27], [-3.14, -6.28, 20.27], [-7.85, -10.9, 20.27], [-7.85, -7.76, 22.47], [-3.14, -6.22, 22.47], [-7.85, -10.84, 22.47], [-3.14, -9.3, 22.47], [0.0, 0.0, 24.67], [-7.85, -10.78, 24.67], [-3.14, -9.24, 24.67], [-7.85, -7.7, 24.67], [-7.56, -8.63, 39.0], [-5.57, -9.16, 37.77], [-8.5, -10.03, 37.11], [-3.68, -8.01, 36.64], [-6.78, -8.84, 35.72], [-4.52, -9.44, 34.7], [-7.62, -10.26, 33.87], [-2.75, -8.25, 33.38], [-5.84, -9.08, 32.56], [-3.59, -9.67, 31.5], [-6.65, -10.5, 30.69], [-8.09, -8.49, 30.19], [-4.87, -9.3, 29.35], [-2.63, -9.92, 28.32], [-4.89, -7.67, 27.45], [-7.07, -8.79, 27.12], [-6.77, -5.55, 39.0], [-4.79, -6.08, 37.77], [-7.71, -6.95, 37.11], [-2.89, -4.93, 36.64], [-5.99, -5.76, 35.72], [-3.74, -6.36, 34.7], [-6.83, -7.18, 33.87], [-1.97, -5.18, 33.38], [-5.06, -6.0, 32.56], [-2.82, -6.6, 31.49], [-5.89, -7.43, 30.69], [-7.34, -5.43, 30.17], [-4.13, -6.24, 29.34], [-1.92, -6.87, 28.3], [-4.24, -4.56, 27.5], [-6.4, -5.7, 27.16], [-5.99, -2.47, 39.0], [-4.0, -3.01, 37.77], [-6.93, -3.87, 37.11], [-2.1, -1.86, 36.64], [-5.21, -2.68, 35.72], [-2.95, -3.28, 34.7], [-6.05, -4.1, 33.87], [-1.18, -2.1, 33.38], [-4.27, -2.92, 32.56], [-2.03, -3.52, 31.49], [-5.13, -4.36, 30.68], [-6.55, -2.34, 30.18], [-3.36, -3.19, 29.37], [-1.15, -3.76, 28.32], [-3.44, -1.51, 27.6], [-5.65, -2.57, 27.13], [-8.34, -11.71, 39.0], [-6.36, -12.24, 37.77], [-6.14, -0.8, 37.11], [-4.46, -11.09, 36.64], [-7.56, -11.92, 35.72], [-2.17, -0.2, 34.7], [-5.26, -1.03, 33.87], [-3.54, -11.33, 33.38], [-6.63, -12.16, 32.56], [-1.23, -0.44, 31.5], [-4.32, -1.27, 30.67], [-8.87, -11.57, 30.21], [-2.52, -0.09, 29.37], [-0.26, -0.65, 28.34], [-5.61, -10.77, 27.54], [-7.88, -11.8, 27.08]], "relaxed_positions_A": [[-6.28, -0.5, 7.08], [-4.71, -5.12, 7.08], [-6.28, -3.58, 7.08], [-4.71, -2.04, 7.08], [-4.71, -5.06, 9.28], [-6.28, -3.52, 9.28], [-4.71, -1.98, 9.28], [-6.28, -0.44, 9.28], [-6.28, -3.46, 11.48], [-4.71, -1.92, 11.48], [-6.28, -0.38, 11.48], [-4.71, -5.0, 11.48], [-4.71, -1.85, 13.68], [-6.28, -0.31, 13.68], [-4.71, -4.93, 13.68], [-6.28, -3.39, 13.68], [-6.28, -0.25, 15.87], [-4.71, -4.87, 15.87], [-6.28, -3.33, 15.87], [-4.71, -1.79, 15.87], [-4.71, -4.81, 18.07], [-6.28, -3.27, 18.07], [-4.71, -1.73, 18.07], [-6.28, -0.19, 18.07], [-6.26, -3.16, 20.27], [-4.68, -1.62, 20.25], [-6.27, -0.08, 20.25], [-4.69, -4.71, 20.25], [-4.7, -1.48, 22.4], [-6.33, 0.0, 22.34], [-4.61, -4.61, 22.42], [-6.14, -3.07, 22.44], [-6.39, -5.92, 24.57], [-4.03, -4.79, 25.27], [-6.2, -2.75, 24.56], [-4.43, -1.8, 24.48], [-3.14, -0.5, 7.08], [-1.57, -5.12, 7.08], [-3.14, -3.58, 7.08], [-1.57, -2.04, 7.08], [-1.57, -5.06, 9.28], [-3.14, -3.52, 9.28], [-1.57, -1.98, 9.28], [-3.14, -0.44, 9.28], [-3.14, -3.46, 11.48], [-1.57, -1.92, 11.48], [-3.14, -0.38, 11.48], [-1.57, -5.0, 11.48], [-1.57, -1.85, 13.68], [-3.14, -0.31, 13.68], [-1.57, -4.93, 13.68], [-3.14, -3.39, 13.68], [-3.14, -0.25, 15.87], [-1.57, -4.87, 15.87], [-3.14, -3.33, 15.87], [-1.57, -1.79, 15.87], [-1.57, -4.81, 18.07], [-3.14, -3.27, 18.07], [-1.57, -1.73, 18.07], [-3.14, -0.19, 18.07], [-3.11, -3.17, 20.27], [-1.58, -1.63, 20.27], [-3.15, -0.09, 20.28], [-1.51, -4.73, 20.27], [-1.55, -1.51, 22.47], [-3.18, 0.09, 22.6], [-1.57, -4.62, 22.46], [-3.06, -3.13, 22.41], [-2.92, -6.41, 25.38], [-1.22, -4.28, 24.48], [-2.89, -3.12, 24.89], [-1.45, -1.35, 24.54], [-6.28, -6.66, 7.08], [-4.71, -11.28, 7.08], [-6.28, -9.74, 7.08], [-4.71, -8.2, 7.08], [-4.71, -11.22, 9.28], [-6.28, -9.68, 9.28], [-4.71, -8.14, 9.28], [-6.28, -6.6, 9.28], [-6.28, -9.61, 11.48], [-4.71, -8.07, 11.48], [-6.28, -6.53, 11.48], [-4.71, -11.15, 11.48], [-4.71, -8.01, 13.68], [-6.28, -6.47, 13.68], [-4.71, -11.09, 13.68], [-6.28, -9.55, 13.68], [-6.28, -6.41, 15.87], [-4.71, -11.03, 15.87], [-6.28, -9.49, 15.87], [-4.71, -7.95, 15.87], [-4.71, -10.96, 18.07], [-6.28, -9.43, 18.07], [-4.71, -7.89, 18.07], [-6.28, -6.35, 18.07], [-6.29, -9.35, 20.3], [-4.74, -7.78, 20.25], [-6.26, -6.26, 20.28], [-4.76, -10.88, 20.25], [-4.65, -7.72, 22.44], [-6.07, -6.14, 22.57], [-4.68, -10.79, 22.42], [-6.21, -9.25, 22.61], [-3.3, -0.22, 24.72], [-5.37, -10.94, 25.32], [-6.26, -9.09, 24.7], [-4.51, -8.04, 25.26], [-3.14, -6.66, 7.08], [-7.85, -11.28, 7.08], [-3.14, -9.74, 7.08], [-7.85, -8.2, 7.08], [-7.85, -11.22, 9.28], [-3.14, -9.68, 9.28], [-7.85, -8.14, 9.28], [-3.14, -6.6, 9.28], [-3.14, -9.61, 11.48], [-7.85, -8.07, 11.48], [-3.14, -6.53, 11.48], [-7.85, -11.15, 11.48], [-7.85, -8.01, 13.68], [-3.14, -6.47, 13.68], [-7.85, -11.09, 13.68], [-3.14, -9.55, 13.68], [-3.14, -6.41, 15.87], [-7.85, -11.03, 15.87], [-3.14, -9.49, 15.87], [-7.85, -7.95, 15.87], [-7.85, -10.96, 18.07], [-3.14, -9.43, 18.07], [-7.85, -7.89, 18.07], [-3.14, -6.35, 18.07], [-3.15, -9.33, 20.21], [-7.8, -7.78, 20.29], [-3.12, -6.26, 20.26], [-7.83, -10.87, 20.28], [-7.95, -7.73, 22.44], [-3.11, -6.16, 22.39], [-7.98, -10.74, 22.56], [-3.22, -9.22, 22.28], [-0.35, 0.36, 25.21], [-8.53, -10.56, 24.51], [-2.72, -8.99, 25.55], [-7.8, -7.56, 24.47], [-7.67, -8.83, 38.92], [-5.68, -9.37, 37.69], [-8.61, -10.24, 37.03], [-3.78, -8.22, 36.56], [-6.89, -9.04, 35.64], [-4.63, -9.64, 34.62], [-7.73, -10.47, 33.79], [-2.86, -8.46, 33.3], [-5.95, -9.29, 32.48], [-3.72, -9.88, 31.4], [-6.77, -10.71, 30.59], [-8.21, -8.7, 30.11], [-5.01, -9.51, 29.2], [-2.76, -10.13, 28.24], [-4.91, -7.84, 27.29], [-7.18, -8.98, 27.06], [-6.88, -5.76, 38.92], [-4.9, -6.29, 37.69], [-7.82, -7.16, 37.03], [-3.0, -5.14, 36.56], [-6.1, -5.96, 35.64], [-3.85, -6.56, 34.62], [-6.94, -7.39, 33.79], [-2.08, -5.38, 33.3], [-5.16, -6.21, 32.48], [-2.94, -6.8, 31.39], [-5.99, -7.63, 30.59], [-7.43, -5.63, 30.08], [-4.25, -6.43, 29.23], [-2.03, -7.07, 28.21], [-4.29, -4.75, 27.28], [-6.52, -5.91, 26.97], [-6.1, -2.68, 38.92], [-4.11, -3.21, 37.69], [-7.04, -4.08, 37.03], [-2.21, -2.06, 36.56], [-5.31, -2.89, 35.64], [-3.06, -3.48, 34.62], [-6.16, -4.31, 33.79], [-1.29, -2.3, 33.3], [-4.38, -3.13, 32.48], [-2.15, -3.73, 31.4], [-5.23, -4.56, 30.6], [-6.65, -2.55, 30.1], [-3.47, -3.4, 29.27], [-1.25, -3.96, 28.22], [-3.56, -1.73, 27.51], [-5.81, -2.77, 26.94], [-8.45, -11.91, 38.92], [-6.47, -12.45, 37.69], [-6.25, -1.0, 37.03], [-4.57, -11.3, 36.56], [-7.67, -12.12, 35.64], [-2.27, -0.4, 34.62], [-5.37, -1.23, 33.79], [-3.65, -11.54, 33.3], [-6.74, -12.36, 32.48], [-1.35, -0.64, 31.41], [-4.42, -1.48, 30.59], [-8.98, -11.77, 30.12], [-2.64, -0.28, 29.27], [-0.41, -0.87, 28.25], [-5.77, -11.04, 27.3], [-8.05, -12.05, 26.98]], "largest_force_eV_per_A": 0.175}, "notes_on_the_results": {"warnings": ["TaP has few states at its Fermi level, which its faces, strain or doping can therefore move, and it's calculated without spin–orbit coupling.", "Relaxation hadn't settled in the joined cell (0.17 eV/Å)."]}, "run_times": ["structure search with the learned potential PET-MAD and D3 (208 atoms): 255 s on 16 vCPUs (AMD EPYC).", "r²SCAN+rVV10 potentials and edges of a bulk crystal in our DFT code (4 atoms): 5 s on 16 vCPUs (AMD EPYC).", "HSE06 band edges of a bulk crystal in our DFT code (4 atoms): 9 s on 16 vCPUs (AMD EPYC).", "r²SCAN+rVV10 relaxation of a slab in our DFT code, 6 runs (208 atoms): 2,018 to 3,863 s each on 60 vCPUs (AMD EPYC, Intel Xeon).", "r²SCAN+rVV10 single point of a slab in our DFT code, 2 runs (208 atoms): 603 to 748 s each on 60 vCPUs (Intel Xeon).", "r²SCAN+rVV10 relaxation of a slab in our DFT code, 3 runs (64 to 144 atoms): 90 to 198 s each on 16 vCPUs (AMD EPYC, Intel Xeon).", "r²SCAN+rVV10 single point of a slab in our DFT code, 3 runs (64 to 144 atoms): 37 to 119 s each on 16 vCPUs (AMD EPYC, Intel Xeon)."]}